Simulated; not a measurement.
{"series": "A film of polar (Pca2₁) Hf₀.₅Zr₀.₅O₂ (001), 8 cation planes thick, at the polar bulk's lattice, between Ta-ended TaC(111) electrodes, polarised upwards, with one O moved from the film's outermost layer into the electrode", "what_changes": "the defect's depth, from the bottom", "about": "These values are gathered from the members' own records, and the series may have further members that aren't given here. A pair of members is compared in the methods that have both. The methods disagree on it if two put it in opposite orders, each by more than any stated margin, and it's otherwise too close to tell if one is within that margin. Signs are counted likewise. A percentage is null where the mean size is within the margin. Agreement between methods doesn't show that they're right.", "quantities": [{"quantity": "the energy to make the defect, in eV", "methods_and_checks": ["Each is a shorted, periodic stack at 0 K, relaxed in r²SCAN+rVV10 in VASP from one domain, with interfaces that the learned potential PET-MAD proposed. The other methods are single points on that structure. The electrodes are strained onto the film, by amounts and in cells that can differ between members. An alloy is one ordered arrangement. A stack with an electrode of pure Fe, Co or Ni has collinear spin, and any other has no spin, even if it's magnetic. A defect can trade electrons with the electrodes, and a charged one is then a sheet of charge, which can cost more than a dilute one would. Against measurements of which electrode takes more oxygen from Hf₀.₅Zr₀.₅O₂, three of four pairs are in the right order, which just misses our mark. TiN rightly comes before RuO₂, Mo and Pt, but W wrongly comes after Pt, by 0.3 eV (9%). Faces of nearly the same energy can have very different barriers, and the search can miss a lower one. Between HfO₂, Hf₀.₅Zr₀.₅O₂ and ZrO₂ on one electrode, beyond the usual shift between those films, 30% of the barriers differed by over 0.25 eV (14% of their mean), and the worst by 2.5 eV, which can reverse the change on switching. So such a difference may come from the face that was found, and not from the film or electrode."], "members": [{"member": "at the bottom face", "note": "There is one in 79 Å², and the emptied site is -1.6 Å above the bottom cation plane, the atom is -4.2 Å above the bottom cation plane and it has taken the site of one of the electrode's C, so the energy is that of an exchange, and not of an interstitial. It has doubts on large moves of the atoms near its defect.", "r²SCAN+rVV10": 2.35, "PBEsol": 2.29, "LDA": 2.34, "RPBE": 2.11}, {"member": "at the top face", "note": "There is one in 79 Å², and the emptied site is 18.2 Å above the bottom cation plane, the atom is 21.4 Å above the bottom cation plane and it has taken the site of one of the electrode's C, so the energy is that of an exchange, and not of an interstitial. It has doubts on large moves of the atoms near its defect.", "r²SCAN+rVV10": 2.28, "PBEsol": 2.31, "LDA": 2.3, "RPBE": 2.29}], "agreement": {"margin": 0.05, "all methods": {"on_each_member's_sign": {"agree": 2, "disagree": 0}, "on_each_pair's_order": {"agree": 0, "disagree": 1}}, "PBEsol against r²SCAN+rVV10": {"on_each_member's_sign": {"agree": 2, "disagree": 0}, "on_each_pair's_order": {"agree": 0, "disagree": 0, "too_close_to_tell": 1}, "mean_difference": -0.015, "mean_absolute_difference_as_percent_of_the_mean_size": 1.9, "mean_absolute_difference_in_changes_between_members_as_percent_of_their_mean_size": 128.6}, "LDA against r²SCAN+rVV10": {"on_each_member's_sign": {"agree": 2, "disagree": 0}, "on_each_pair's_order": {"agree": 0, "disagree": 0, "too_close_to_tell": 1}, "mean_difference": 0.005, "mean_absolute_difference_as_percent_of_the_mean_size": 0.6, "mean_absolute_difference_in_changes_between_members_as_percent_of_their_mean_size": 42.9}, "RPBE against r²SCAN+rVV10": {"on_each_member's_sign": {"agree": 2, "disagree": 0}, "on_each_pair's_order": {"agree": 0, "disagree": 1}, "mean_difference": -0.115, "mean_absolute_difference_as_percent_of_the_mean_size": 5.4, "mean_absolute_difference_in_changes_between_members_as_percent_of_their_mean_size": 357.1}}}]}